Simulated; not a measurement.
{"material": "Pm-3m FeCo(110) on Pnma SrZrO₃(001)", "family": "metals on semiconductors and insulators", "design": {"substrate": "SrZrO3", "film": "FeCo", "fit": 1}, "method": "One abrupt interface between two stoichiometric slabs in vacuum, at 0 K, with the film strained to the substrate. Indices are on the axes of each space group's standard setting. Each crystal was relaxed beforehand in r²SCAN+rVV10 in VASP. The learned potential PET-MAD ranked its faces and endings, and with D3 chose the arrangement, and but for magnetic metals and some other magnets set the film's thinning and inner displacements and each slab's far face, which DFT holds as they are. r²SCAN+rVV10 in our DFT code (PAW, 480 eV, dipole correction) relaxed up to 6 Å on each side of the interface, and the same atoms of each slab alone, for up to three pairs of endings. The values are those of the pair with the highest work of separation less the cost of its two cuts, which is the potential's less what the bare slabs gain in DFT. Band edges are those of the unstrained bulk crystals in HSE06, plus any spin–orbit shift from r²SCAN in VASP, lined up by the atoms' potentials in each slab's middle, and followed to the interface along any field there.", "check_against_measurements": {"summary": "The barriers were compared with published measurements on 249 pairs, whatever face was measured and with a pair's two barriers related by its measured gap, and were 0.45 eV off for electrons and 0.53 for holes (root mean square), with the largest misses on wide gaps. Their differences between two substrates under one metal beat predicting none, though for electrons only narrowly without the gaps of over 5 eV, but those between two metals on one substrate didn't: they were 0.44 eV off against 0.38, though 70% of those measured at 0.2 eV or more had the right sign. The works were compared with those of 62 pairs, mostly from liquid drops on ceramics or glass and then raised by 28% (the median by which the solid metals' calculated surface energies exceed their liquids' measured surface tensions), and were 0.76 J/m² too high on average, most of all on nitrides, SiC and diamond, and their differences were worse than predicting none (1.04 against 0.54 J/m²). The dipole is unchecked. Where two metals' barriers were calculated to differ by 0.65 eV or more, the measured difference was typically a third of that, so a ranking of metals is the calculation's, and may not hold in real contacts. The 25 electron barriers that were calculated at 0.6 eV or less, with 1.5 eV or more for holes, were 0.5 eV too low on average. About a fifth of the library was added after this comparison: most of its magnets, ordered alloys and semimetals, every crystal of over 24 atoms, and those with Pr, Nd or a noble gas. Eleven electron barriers with those metals, seven of them Cr's, were then 0.77 eV off, or 0.43 without Cr on BN, which was 2.2 eV too low. Three more were stopped unfinished.", "properties": {"electron barrier": {"bar": "missed, with an error in a change of substrate of 0.63 eV, against a bar of 0.40 and 1.31 for predicting no change", "least_change_taken_as_resolved": "0.65 eV"}, "hole barrier": {"bar": "missed, with an error in a change of substrate of 0.80 eV, against a bar of 0.40 and 1.71 for predicting no change", "least_change_taken_as_resolved": "0.8 eV"}}, "failed": {"a barrier's change between two metals on one substrate": "an error of 0.44 eV, against a bar of 0.40 and 0.38 for predicting no change", "work of separation": "an error in a change of 1.04 J/m², against a bar of 0.45 and 0.54 for predicting no change"}}, "known_limit": "Against measurements of liquid metals on crystals with a gap, this method's works of separation did worse than predicting no change. They are those of ideal, clean faces, and can be many times the measured ones, above all on diamond, SiC and nitrides.", "warnings": ["Nothing tests how far the two crystals would react in time, or whether this interface could be grown. Other faces, endings or oxygen contents can give very different values."], "substrate": {"formula": "SrZrO3", "space_group": "Pnma", "lattice_lengths_A": [5.826, 8.203, 5.782], "face": "(001)", "cells_in_the_ending": 1, "outer_planes_before_relaxing": "O₂, O at 0.8 Å, Sr₂Zr₂ at 1.2 Å, O at 1.6 Å", "on_the_relaxed_bare_face": "each element's outermost atom lies at a depth of 0.0 Å for O, 0.7 Å for Sr and 0.9 Å for Zr", "hse06_gap_eV": 5.3, "r2scan_rvv10_gap_without_spin_orbit_coupling_eV": 4.28, "spin_orbit_coupling_included": true, "bare_ionisation_energy_eV": 7.03, "bare_electron_affinity_eV": 1.72}, "film": {"formula": "FeCo", "space_group": "Pm-3m", "lattice_lengths_A": [2.828, 2.828, 2.828], "face": "(110)", "cells_in_the_ending": 1, "outer_planes_before_relaxing": "FeCo, FeCo at 2.0 Å", "on_the_relaxed_bare_face": "each element's outermost atom lies at a depth of 0.0 Å for Fe and 0.0 Å for Co", "note": "The lattice lengths are the unstrained crystal's, and the bare levels the strained film's.", "bare_work_function_eV": 4.94}, "fit": "4 cells of FeCo(110) on 1 of SrZrO₃(001), with [001] along [100], in 47.8 Å² and 118 atoms; the film is strained by +3.0% and +2.6% in the plane and −3.1% along its normal", "values": {"electron_barrier_eV": 0.94, "hole_barrier_eV": 4.37, "work_of_separation_J_per_m2": 1.55, "shortest_distance_across_A": 2.08, "interface_dipole_eV": 2.28}, "standard_errors": {}, "definitions": {"electron_barrier_eV": "The substrate's conduction edge less the Fermi level.", "hole_barrier_eV": "The Fermi level less the substrate's valence edge.", "work_of_separation_J_per_m2": "The energy to part the interface into two relaxed slabs, with the film still strained.", "shortest_distance_across_A": "The shortest distance between an atom of the substrate and one of the film.", "interface_dipole_eV": "How far joining raises the film's levels against the substrate's, from where a common vacuum level puts them."}, "search": ["the learned potential PET-MAD, with D3's dispersion, relaxed 32 placings of 2 pairs of endings, and has a work of separation of 2.08 J/m² for this one", "SrZrO₃ ends, before relaxing and in one cell of its face, in O₂, O at 0.8 Å, Sr₂Zr₂ at 1.2 Å, O at 1.6 Å", "FeCo ends, before relaxing and in one cell of its face, in FeCo, FeCo at 2.0 Å", "the potential has no spin, and was given Cr in place of Fe and Ni in place of Co", "in the search, ferromagnetic FeCo kept its bulk's structure throughout"], "other_endings": ["in the same DFT with SrZrO₃ ending in O, O at 0.4 Å, O at 1.2 Å, Sr₂Zr₂ at 1.7 Å (the cut goes through a plane of O₂, and leaves it partly filled, with O), which ranks 0.07 J/m² behind: electron barrier 1.07 eV, hole barrier 4.23 eV, dipole +1.86 eV and work of separation 1.62 J/m², with a bare ionisation energy of 7.32 eV for SrZrO₃ and Co–O nearest across (its joined cell's furthest atom, of O, moved 1.02 Å)"], "bonding": "shortest distance across 2.08 Å (Co–O, the film's atom first); contacts within 1.17 times their covalent radii and 0.7 Å of both atoms' shortest: Co–O 4.2 per nm² at 2.08–2.16 Å, Fe–O 8.4 per nm² at 2.15–2.19 Å, Fe–Zr 2.1 per nm² at 2.87 Å, Co–Zr 4.2 per nm² at 3.34–3.37 Å, Co–Sr 4.2 per nm² at 3.46–3.53 Å", "structure": {"cell_A": [[5.826, 0.0, 0.0], [0.0, 8.203, 0.0], [0.0, 0.0, 44.8]], "symbols": "O O O Sr Zr Zr Sr O O O O O O Sr Zr Zr Sr O O O O O O Sr Zr Zr Sr O O O O O O Sr Zr Zr Sr O O O O O O Sr Zr Zr Sr O O O O O O Sr Zr Zr Sr O O O O O O Sr Zr Zr Sr O O O Fe Co Fe Co Fe Co Fe Co Fe Co Fe Co Fe Co Fe Co Fe Co Fe Co Fe Co Fe Co Fe Co Fe Co Fe Co Fe Co Fe Co Fe Co Fe Co Fe Co Fe Co Fe Co Fe Co Fe Co", "substrate_atoms": 70, "positions_from_the_learned_potential_A": [[1.92, 4.05, 7.13], [1.92, 0.05, 7.13], [5.61, 6.15, 7.63], [3.08, 2.05, 8.0], [0.24, 8.16, 8.07], [0.24, 4.15, 8.07], [3.06, 6.16, 7.84], [5.65, 2.05, 8.08], [4.13, 4.29, 9.22], [4.13, 8.01, 9.22], [1.12, 4.35, 9.82], [1.12, 7.95, 9.82], [2.74, 2.05, 10.5], [5.63, 6.15, 10.93], [2.95, 0.01, 10.9], [2.95, 4.09, 10.9], [0.18, 2.05, 10.96], [3.03, 6.15, 11.3], [4.59, 3.79, 12.15], [4.59, 0.31, 12.15], [1.67, 3.79, 12.58], [1.67, 0.31, 12.58], [0.11, 6.15, 13.39], [3.09, 2.05, 13.78], [0.0, 0.0, 13.81], [0.0, 4.1, 13.81], [2.74, 6.15, 13.85], [5.72, 2.05, 14.23], [4.15, 4.41, 15.04], [4.15, 7.89, 15.04], [1.24, 4.41, 15.48], [1.24, 7.89, 15.48], [2.81, 2.05, 16.28], [5.65, 6.15, 16.67], [2.91, 0.0, 16.7], [2.91, 4.1, 16.7], [0.18, 2.05, 16.74], [3.02, 6.15, 17.12], [4.59, 3.79, 17.93], [4.59, 0.31, 17.93], [1.67, 3.79, 18.37], [1.67, 0.31, 18.37], [0.11, 6.15, 19.17], [3.09, 2.05, 19.56], [0.0, 0.0, 19.59], [0.0, 4.1, 19.59], [2.74, 6.15, 19.63], [5.72, 2.05, 20.01], [4.15, 4.41, 20.82], [4.15, 7.89, 20.82], [1.22, 4.35, 21.29], [1.22, 7.95, 21.28], [2.83, 2.05, 22.22], [5.69, 6.16, 22.47], [2.94, 8.18, 22.47], [2.94, 4.12, 22.46], [0.12, 2.06, 22.55], [2.96, 6.15, 22.74], [4.6, 3.98, 23.71], [4.6, 0.14, 23.71], [1.8, 3.99, 24.27], [1.8, 0.08, 24.26], [5.74, 6.16, 24.98], [3.17, 2.02, 25.17], [0.12, 0.05, 25.39], [0.12, 4.14, 25.38], [3.09, 6.11, 25.21], [5.76, 2.06, 25.17], [4.12, 4.03, 26.72], [4.12, 8.11, 26.72], [5.58, 5.51, 37.67], [1.21, 7.56, 37.67], [5.58, 7.56, 35.73], [1.21, 5.51, 35.73], [5.58, 5.51, 33.8], [1.21, 7.56, 33.8], [5.58, 7.56, 31.86], [1.21, 5.51, 31.86], [5.58, 5.51, 29.92], [1.21, 7.56, 29.92], [5.58, 7.56, 27.98], [1.21, 5.51, 27.98], [5.58, 1.41, 37.67], [1.21, 3.46, 37.67], [5.58, 3.46, 35.73], [1.21, 1.41, 35.73], [5.58, 1.41, 33.8], [1.21, 3.46, 33.8], [5.58, 3.46, 31.86], [1.21, 1.41, 31.86], [5.58, 1.41, 29.92], [1.21, 3.46, 29.92], [5.58, 3.46, 27.98], [1.21, 1.41, 27.98], [2.66, 5.51, 37.67], [4.12, 7.56, 37.67], [2.66, 7.56, 35.73], [4.12, 5.51, 35.73], [2.66, 5.51, 33.8], [4.12, 7.56, 33.8], [2.66, 7.56, 31.86], [4.12, 5.51, 31.86], [2.66, 5.51, 29.92], [4.12, 7.56, 29.92], [2.66, 7.56, 27.98], [4.12, 5.51, 27.98], [2.66, 1.41, 37.67], [4.12, 3.46, 37.67], [2.66, 3.46, 35.73], [4.12, 1.41, 35.73], [2.66, 1.41, 33.8], [4.12, 3.46, 33.8], [2.66, 3.46, 31.86], [4.12, 1.41, 31.86], [2.66, 1.41, 29.92], [4.12, 3.46, 29.92], [2.66, 3.46, 27.98], [4.12, 1.41, 27.98]], "relaxed_positions_A": [[1.92, 4.05, 7.13], [1.92, 0.05, 7.13], [5.61, 6.15, 7.63], [3.08, 2.05, 8.0], [0.24, 8.16, 8.07], [0.24, 4.15, 8.07], [3.06, 6.16, 7.84], [5.65, 2.05, 8.08], [4.13, 4.29, 9.22], [4.13, 8.01, 9.22], [1.12, 4.35, 9.82], [1.12, 7.95, 9.82], [2.74, 2.05, 10.5], [5.63, 6.15, 10.93], [2.95, 0.01, 10.9], [2.95, 4.09, 10.9], [0.18, 2.05, 10.96], [3.03, 6.15, 11.3], [4.59, 3.79, 12.15], [4.59, 0.31, 12.15], [1.67, 3.79, 12.58], [1.67, 0.31, 12.58], [0.11, 6.15, 13.39], [3.09, 2.05, 13.78], [0.0, 0.0, 13.81], [0.0, 4.1, 13.81], [2.74, 6.15, 13.85], [5.72, 2.05, 14.23], [4.15, 4.41, 15.04], [4.15, 7.89, 15.04], [1.24, 4.41, 15.48], [1.24, 7.89, 15.48], [2.81, 2.05, 16.28], [5.65, 6.15, 16.67], [2.91, 0.0, 16.7], [2.91, 4.1, 16.7], [0.18, 2.05, 16.74], [3.02, 6.15, 17.12], [4.59, 3.79, 17.93], [4.59, 0.31, 17.93], [1.67, 3.79, 18.37], [1.67, 0.31, 18.37], [0.11, 6.15, 19.17], [3.09, 2.05, 19.56], [0.0, 0.0, 19.59], [0.0, 4.1, 19.59], [2.74, 6.15, 19.63], [5.72, 2.05, 20.01], [4.15, 4.41, 20.82], [4.15, 7.89, 20.82], [1.23, 4.37, 21.27], [1.23, 7.94, 21.27], [2.81, 2.05, 22.19], [5.67, 6.16, 22.45], [2.92, 8.18, 22.48], [2.93, 4.12, 22.48], [0.13, 2.06, 22.55], [2.99, 6.15, 22.76], [4.64, 3.96, 23.67], [4.63, 0.16, 23.67], [1.83, 3.99, 24.28], [1.84, 0.1, 24.29], [5.75, 6.16, 24.92], [3.17, 2.03, 25.26], [0.08, 0.03, 25.36], [0.08, 4.14, 25.35], [3.09, 6.12, 25.26], [5.8, 2.06, 25.16], [4.2, 4.12, 26.63], [4.21, 8.1, 26.66], [5.63, 5.55, 37.89], [1.26, 7.6, 37.89], [5.63, 7.6, 35.95], [1.26, 5.55, 35.95], [5.63, 5.55, 34.01], [1.26, 7.6, 34.01], [5.63, 7.6, 32.05], [1.26, 5.55, 32.05], [5.63, 5.55, 30.07], [1.27, 7.6, 30.08], [5.68, 7.6, 28.16], [1.25, 5.57, 28.14], [5.63, 1.45, 37.89], [1.26, 3.5, 37.89], [5.63, 3.5, 35.95], [1.26, 1.45, 35.95], [5.63, 1.45, 34.01], [1.26, 3.5, 34.01], [5.63, 3.5, 32.04], [1.26, 1.45, 32.05], [5.63, 1.45, 30.09], [1.27, 3.5, 30.07], [5.65, 3.47, 28.13], [1.26, 1.47, 28.17], [2.72, 5.55, 37.89], [4.17, 7.6, 37.89], [2.72, 7.6, 35.95], [4.17, 5.55, 35.95], [2.72, 5.55, 34.01], [4.17, 7.6, 34.01], [2.72, 7.6, 32.05], [4.17, 5.55, 32.05], [2.73, 5.55, 30.04], [4.16, 7.59, 30.08], [2.63, 7.63, 28.06], [4.21, 5.52, 28.17], [2.72, 1.45, 37.89], [4.17, 3.5, 37.89], [2.72, 3.5, 35.95], [4.17, 1.45, 35.95], [2.72, 1.45, 34.01], [4.17, 3.5, 34.01], [2.71, 3.5, 32.05], [4.17, 1.45, 32.05], [2.72, 1.46, 30.07], [4.16, 3.5, 30.08], [2.65, 3.52, 28.05], [4.19, 1.4, 28.21]], "largest_force_eV_per_A": 0.054}, "run_times": ["structure search with the learned potential PET-MAD and D3 (118 atoms): 314 s on 16 vCPUs (AMD EPYC).", "r²SCAN+rVV10 potentials and edges of a bulk crystal in our DFT code (20 atoms): 7 s on 16 vCPUs (AMD EPYC).", "HSE06 band edges of a bulk crystal in our DFT code (20 atoms): 8 s on 60 vCPUs (AMD EPYC).", "r²SCAN+rVV10 relaxation of a slab in our DFT code, 5 runs (48 to 118 atoms): 58 to 3,077 s each on 16 vCPUs (AMD EPYC, Intel Xeon).", "r²SCAN+rVV10 single point of a slab in our DFT code, 2 runs (118 atoms): 353 to 355 s each on 60 vCPUs (AMD EPYC, Intel Xeon).", "r²SCAN+rVV10 single point of a slab in our DFT code, 3 runs (48 to 70 atoms): 34 to 64 s each on 16 vCPUs (AMD EPYC)."]}